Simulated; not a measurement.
{"property": "nucleation of a metal on a surface: a small cluster, flat against heaped", "metal": "Cu", "atoms": 2, "substrate": "bare β-Mo₂N(001)", "series": ["Cu clusters on bare β-Mo₂N(001), by the number of atoms", "Clusters of 2 atoms on bare β-Mo₂N(001), by the metal", "Clusters of 2 Cu atoms, by the substrate"], "slab": "The slab was cut from the bulk crystal, with 4 atomic layers. The lowest 2 are held at the bulk's places. Its cell has 96 atoms. In r²SCAN+rVV10 this slab is slightly lower with weak magnetic moments, which may be an artefact of the functional.", "method": "Plane-wave PAW DFT, with a dipole correction, a 3×3 k-mesh and 0.15 eV of Gaussian smearing, from which the energies are extrapolated to none. PBEsol (cutoff 510 eV) chose the structures. r²SCAN+rVV10 (510 eV) and RPBE (510 eV) relaxed those again wherever they give a value, with no wider search. All are on r²SCAN+rVV10's lattice. In the DFT code each final energy had a search for lower electronic states with collinear spins, which doesn't try every magnetic order. There is no spin–orbit, zero-point or thermal term, and no vibrations were calculated. The free atom is in each method's lowest state, which needn't be the real atom's.", "search": "The learned potentials PET-MAD-S v1.6.0 and PET-OMat-S v1.0.0 (with D3) and a third one relaxed 350 random, grown and altered starts, and any that split or came within 4.3 Å of its periodic image was dropped. PBEsol at 450 eV on a 2×2 k-mesh shifted off Γ began to relax 9 of their low structures, and went on with 5, of which 1 had the full settings. A potential also chose some of the relaxations' steps, but every structure here ends on DFT's own forces (at most 0.06 eV/Å, or 0.08 in the other relaxed methods).", "definitions": "A cluster is heaped if an atom sits on top of others, or stands over 1.2 Å above one and clearly further from the slab, so an upright one counts. Any other is called flat, and can be tilted, puckered or even three-dimensional. Either may be a saddle. One under which a bond of the slab has parted counts apart, as reacted. Reactions, alloying and defects weren't searched for. But for their difference, the energies are of the lower of flat and heaped, and a positive binding is a gain.", "known_errors": "This method missed our own marks against measurements. In r²SCAN+rVV10, dimers' binding on metals had a median error of 47% (0.09 eV; always guessing the measured median gives 34%), too strong in 6 of 14, with the right sign in 10 of 11 changes over 0.1 eV. Lone atoms' binding, nearly all on metals, had a median error of 26% (0.53 eV; always guessing the measured median gives 15%), too strong in 21 of 26, with the right sign in 48 of 62 changes over 0.1 eV. Whether the flat cluster of six is the lower gave the observed wetting in 50 of 59 pairs, and wrongly said 'wets' in 9 and 'does not wet' in 0, while guessing that metals alone are wetted gets 50. No nitride, silica or passivated face was among these. A search of twice the effort from another seed, on 25 random pairs of this sort, ended over 0.1 eV lower for 8 of 129 structures and as much higher for 1 (by at most 1.2 eV, or 11% of that one's binding against free atoms). It found 6 forms that the first hadn't, and missed 3. With a denser mesh (and a metal one layer thicker) or a wider sheet, the binding per atom of 12 clusters of four against free atoms moved by at most 0.09 eV (2%). Heaped less flat moved by at most 0.11 eV (10% of its mean size), but for one case whose new search missed the lowest heap, by 2.0 eV.", "doubts": ["Some of these results are doubtful; see the notes after them."], "energies_eV": {"binding per atom, against lone adatoms": {"PBEsol": -0.26, "r²SCAN+rVV10": -0.19}, "binding of the last atom, against a lone adatom": {"PBEsol": -0.52, "r²SCAN+rVV10": -0.39}, "energy per atom over the bulk metal": {"PBEsol": 0.71, "r²SCAN+rVV10": 0.79}, "binding per atom, against free atoms": {"PBEsol": 3.37, "r²SCAN+rVV10": 3.34}}, "agreement_on_the_sign": {"binding per atom, against lone adatoms": "all 2 methods agree"}, "changes_of_form": ["In RPBE the flat cluster fell apart."], "forms_not_found": {"heaped": "Of the heaped structures that PBEsol followed, 1 became flat."}, "structures_in_PBEsol": {"surface_cell_ang": [[12.01, 0.0], [0.0, 12.01]], "flat": {"shape": "a line", "raised_atoms": 0, "distances_between_neighbours_ang": [2.38], "each_atom's_nearest_in_the_slab_ang": ["N 1.98", "Mo 2.60, Mo 2.61, Mo 2.62, Mo 2.65"], "heights_over_the_clean_slab's_highest_atom_but_H_ang": [1.67, 1.22], "largest_move_of_a_slab_atom_but_H_ang": 0.18, "bader_charge_e": -0.25, "atoms'_Hirshfeld_moments_muB": [0.0, 0.0], "moment_of_the_cell_muB": 0.0, "work_function_eV": 4.15, "binding_within_the_cluster_lifted_off_and_frozen_eV": 2.3, "binding_of_that_frozen_cluster_to_the_slab_eV": 4.43, "distance_to_its_periodic_image_ang": 9.7, "atoms_from_its_middle_ang": ["Cu 1.17 0.07 0.23", "Cu -1.17 -0.07 -0.23"], "nearest_slab_atoms_ang": ["N 1.88 -0.11 -1.61", "Mo 0.30 1.44 -1.78", "Mo 0.27 -1.65 -1.70", "Mo -2.72 1.42 -1.71", "Mo -2.70 -1.56 -1.78", "Mo 3.33 1.46 -1.72", "Mo -1.21 -0.09 -3.50", "N -1.22 2.97 -1.48", "N -1.21 -3.13 -1.45", "N -4.25 -0.07 -1.48"]}}, "lone_adatom": {"binding_against_the_free_atom_eV": {"PBEsol": 3.63, "r²SCAN+rVV10": 3.54, "RPBE": 2.63}, "in_PBEsol": {"each_atom's_nearest_in_the_slab_ang": ["Mo 2.59, Mo 2.59, Mo 2.61, Mo 2.61"], "heights_over_the_clean_slab's_highest_atom_but_H_ang": [1.19], "largest_move_of_a_slab_atom_but_H_ang": 0.05, "bader_charge_e": -0.31, "atoms'_Hirshfeld_moments_muB": [0.0], "moment_of_the_cell_muB": 0.0, "work_function_eV": 4.04}}, "free_atom's_unpaired_electrons": {"PBEsol": 1.0, "r²SCAN+rVV10": 1.0, "RPBE": 1.0}, "bulk_metal_cohesive_energy_eV": {"PBEsol": 4.08, "r²SCAN+rVV10": 4.14, "RPBE": 3.04}, "clean_slab_in_PBEsol": {"work_function_eV": 3.91}, "notes_on_the_results": {"doubts": ["The clean slab is magnetic in r²SCAN+rVV10, which may be an artefact, and the energies there include whatever of that magnetism the metal quenches."]}, "run_times": ["relaxations with a learned potential, and not DFT, 5 runs (97 to 98 atoms): 1 to 14 s each on one shared H100.", "search for a cluster's structures on the learned potential PET-MAD-S v1.6.0, 2 runs (97 to 98 atoms): 349 to 602 s each on 8 vCPUs (AMD EPYC).", "search for a cluster's structures on the learned potential PET-OMat-S v1.0.0, 2 runs (97 to 98 atoms): 141 to 359 s each on 8 vCPUs (AMD EPYC).", "PBEsol points of a first look at a cluster, in the DFT code, 4 runs (97 to 98 atoms): 67 to 155 s each on 8 vCPUs (AMD EPYC, Intel Xeon).", "PBEsol points of a first look at a cluster (first steps chosen on PET-MAD-S v1.6.0, corrected to them), in the DFT code, 4 runs (97 to 98 atoms): 89 to 190 s each on 8 vCPUs (AMD EPYC, Intel Xeon).", "PBEsol points of a first look at a cluster (first steps chosen on PET-OMat-S v1.0.0, corrected to them), in the DFT code, 5 runs (97 to 98 atoms): 80 to 261 s each on 8 vCPUs (AMD EPYC, Intel Xeon).", "PBEsol points that relax a cluster (first steps chosen on PET-OMat-S v1.0.0, corrected to them), in the DFT code, 3 runs (98 atoms): 167 to 504 s each on 8 vCPUs (AMD EPYC, Intel Xeon).", "PBEsol points that relax a cluster, in the DFT code (98 atoms): 82 s on 8 vCPUs (AMD EPYC).", "PBEsol points that relax a cluster, with the search for lower states (first steps chosen on PET-OMat-S v1.0.0, corrected to them), in the DFT code, 2 runs (97 to 98 atoms): 412 to 452 s each on 32 vCPUs (AMD EPYC, Intel Xeon).", "r²SCAN+rVV10 points that relax a cluster, with the search for lower states (first steps chosen on PET-OMat-S v1.0.0, corrected to them), in the DFT code, 2 runs (97 to 98 atoms): 714 to 748 s each on 32 vCPUs (AMD EPYC).", "RPBE points that relax a cluster, with the search for lower states (first steps chosen on PET-OMat-S v1.0.0, corrected to them), in the DFT code, 2 runs (97 to 98 atoms): 331 to 1,134 s each on 32 vCPUs (AMD EPYC, Intel Xeon).", "PBEsol single points of a cluster lifted off its slab, with the search for lower states, in the DFT code (2 atoms): 10 s on 8 vCPUs (AMD EPYC).", "r²SCAN+rVV10 relaxation of a clean slab (96 atoms): 4,029 s on 16 vCPUs (AMD EPYC).", "PBEsol relaxation of a clean slab, 2 runs (96 atoms): 168 to 531 s each on 16 vCPUs (AMD EPYC).", "test of whether clusters break a slab's bonds, on the learned potential PET-MAD-S v1.6.0 (100 atoms): 161 s on 4 vCPUs (AMD EPYC).", "test of whether clusters break a slab's bonds, on the learned potential PET-OMat-S v1.0.0 (100 atoms): 146 s on 4 vCPUs (AMD EPYC).", "drawing of a cluster's random starts, 14 runs (97 to 102 atoms): 2 to 3 s each on 4 vCPUs (AMD EPYC).", "RPBE relaxation of a clean slab, 2 runs (96 atoms): 236 to 641 s each on 16 vCPUs (AMD EPYC).", "PBEsol single point of a clean slab, with the search for lower states, in the DFT code (96 atoms): 425 s on 16 vCPUs (AMD EPYC).", "PBEsol states of a free atom in the DFT code (1 atoms): 11 s on 8 vCPUs (AMD EPYC).", "PBEsol relaxation of a bulk metal in the DFT code (1 atoms): 8 s on 8 vCPUs (AMD EPYC).", "r²SCAN+rVV10 single point of a clean slab, with the search for lower states, in the DFT code (96 atoms): 1,066 s on 16 vCPUs (AMD EPYC).", "r²SCAN+rVV10 states of a free atom in the DFT code (1 atoms): 30 s on 8 vCPUs (AMD EPYC).", "r²SCAN+rVV10 relaxation of a bulk metal in the DFT code (1 atoms): 10 s on 8 vCPUs (AMD EPYC).", "RPBE single point of a clean slab, with the search for lower states, in the DFT code (96 atoms): 553 s on 16 vCPUs (AMD EPYC).", "RPBE states of a free atom in the DFT code (1 atoms): 12 s on 8 vCPUs (AMD EPYC).", "RPBE relaxation of a bulk metal in the DFT code (1 atoms): 8 s on 8 vCPUs (AMD EPYC)."]}